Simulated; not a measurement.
{"series": "Adsorption of single atoms on bare monoclinic WO₃(001)", "what_changes": "the element", "about": "These values are gathered from the members' own records, and the series may have further members that aren't given here. A pair of members is compared in the methods that have both. The methods disagree on it if two put it in opposite orders, each by more than any stated margin, and it's otherwise too close to tell if one is within that margin. Signs are counted likewise. A percentage is null where the mean size is within the margin. Agreement between methods doesn't show that they're right.", "quantities": [{"quantity": "adsorption energy, in eV", "methods_and_checks": ["Plane-wave PAW DFT, with one adsorbate in a periodic slab's cell. A learned potential proposed the poses, r²SCAN+rVV10 relaxed the best, and the other functionals took its lowest structure, which they relaxed again on metals and left as it was elsewhere, so another form may be lower in them. Each value is for the lowest structure found in which the adsorbate stays whole, counted from the clean slab and the free adsorbate, and is negative for binding. A member that reacted in every start, or in effect in its lowest structure, is missing. Reactions weren't searched for and no barrier was calculated, so a member with no remark on a lower product may be only metastable too. Members can also differ in their cell, as each one's coverage shows, and unlike surfaces in their slab's thickness and in how fully they're ended."], "members": [{"member": "H", "note": "0.9 per nm²; H bonded to the surface's O at 0.98 Å, reaching below the outermost atoms; its class is unchecked against measurements; its own record has a doubt", "r²SCAN+rVV10": -2.82, "rev-vdW-DF2": -2.85, "RPBE-D3": -2.73, "HSE06-D3": -2.78}, {"member": "N", "note": "0.9 per nm²; N bonded to the surface's W at 1.98 Å; the search also met a lower product of a reaction, at -2.08 eV in r²SCAN+rVV10; that product may have a partly filled band, so its energy may depend more than usual on the coverage; its class is unchecked against measurements", "r²SCAN+rVV10": -1.79, "rev-vdW-DF2": -2.17, "RPBE-D3": -1.8, "HSE06-D3": -1.7, "ωB97M-V": -1.57}, {"member": "O", "note": "0.9 per nm²; O bonded to the surface's W at 1.89 Å; its class is unchecked against measurements", "r²SCAN+rVV10": -1.88, "rev-vdW-DF2": -2.22, "RPBE-D3": -1.66, "HSE06-D3": -1.49, "ωB97M-V": -1.58}, {"member": "F", "note": "0.9 per nm²; F bonded to the surface's W at 1.91 Å; this state may have a partly filled band, so its energy may depend more than usual on the coverage; its class is unchecked against measurements; its own record has a doubt", "r²SCAN+rVV10": -1.69, "rev-vdW-DF2": -1.96, "RPBE-D3": -1.4, "HSE06-D3": -0.79}, {"member": "Cl", "note": "0.9 per nm²; Cl bonded to the surface's W at 2.63 Å; its class is unchecked against measurements", "r²SCAN+rVV10": -0.67, "rev-vdW-DF2": -0.68, "RPBE-D3": -0.36, "HSE06-D3": -0.38, "ωB97M-V": -0.35}], "agreement": {"margin": 0.05, "all methods": {"on_each_member's_sign": {"agree": 5, "disagree": 0}, "on_each_pair's_order": {"agree": 9, "disagree": 1}}, "rev-vdW-DF2 against r²SCAN+rVV10": {"on_each_member's_sign": {"agree": 5, "disagree": 0}, "on_each_pair's_order": {"agree": 9, "disagree": 0, "too_close_to_tell": 1}, "mean_difference": -0.206, "mean_absolute_difference_as_percent_of_the_mean_size": 11.6, "mean_absolute_difference_in_changes_between_members_as_percent_of_their_mean_size": 23.4}, "RPBE-D3 against r²SCAN+rVV10": {"on_each_member's_sign": {"agree": 5, "disagree": 0}, "on_each_pair's_order": {"agree": 9, "disagree": 1}, "mean_difference": 0.18, "mean_absolute_difference_as_percent_of_the_mean_size": 10.4, "mean_absolute_difference_in_changes_between_members_as_percent_of_their_mean_size": 18.7}, "HSE06-D3 against r²SCAN+rVV10": {"on_each_member's_sign": {"agree": 5, "disagree": 0}, "on_each_pair's_order": {"agree": 9, "disagree": 1}, "mean_difference": 0.342, "mean_absolute_difference_as_percent_of_the_mean_size": 19.3, "mean_absolute_difference_in_changes_between_members_as_percent_of_their_mean_size": 45.0}, "ωB97M-V against r²SCAN+rVV10": {"on_each_member's_sign": {"agree": 3, "disagree": 0}, "on_each_pair's_order": {"agree": 2, "disagree": 0, "too_close_to_tell": 1}, "mean_difference": 0.28, "mean_absolute_difference_as_percent_of_the_mean_size": 19.4, "mean_absolute_difference_in_changes_between_members_as_percent_of_their_mean_size": 8.3}}}]}